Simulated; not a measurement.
{"series": "Paramagnetic pairs with a vacancy of O in bixbyite Y₂O₃, at the charge +1", "what_changes": "its partner (a small v is a vacancy)", "about": "These values are gathered from the members' own records, and the series may have further members that aren't given here. A pair of members is compared in the methods that have both. The methods disagree on it if two put it in opposite orders, each by more than any stated margin, and it's otherwise too close to tell if one is within that margin. Signs are counted likewise. A percentage is null where the mean size is within the margin. Agreement between methods doesn't show that they're right.", "quantities": [{"quantity": "the principal hyperfine coupling of ¹⁷O, for the shell and along the axis where it's largest in HSE06, in MHz", "methods_and_checks": ["These are calculated by DFT in VASP, in HSE06, a dielectric-dependent PBE0, r²SCAN and PBEsol, all at HSE06's static structure, with no spin–orbit coupling. Even in the hybrids, a small isotropic part can be off by tens of per cent or more for that reason, as each record's tests on radicals show. Each cell has one k-point. For the same spin density a coupling goes as 1/S. Against measured couplings, HSE06's median error in size was 7% for nuclei other than transition-metal guests' own, which passed our check, and 39% for those, which missed it: d³ and d⁵ ions were too small, and the d⁷ and d⁸ ions of Co, Ni and Cu too large."], "members": [{"member": "Al_Y, S = 1/2", "note": "on site 2 of Y's 2 kinds (6 O at a mean 2.28 Å in the crystal)", "HSE06": -27.2, "DD-PBE0": -27.5, "r²SCAN": -30.6, "PBEsol": -25.8}, {"member": "v_O, S = 1/2", "HSE06": -9.98, "DD-PBE0": -10.2, "r²SCAN": -12.0, "PBEsol": -8.13}], "agreement": {"margin": 1.0, "all methods": {"on_each_member's_sign": {"agree": 2, "disagree": 0}, "on_each_pair's_order": {"agree": 1, "disagree": 0}}, "DD-PBE0 against HSE06": {"on_each_member's_sign": {"agree": 2, "disagree": 0}, "on_each_pair's_order": {"agree": 1, "disagree": 0}, "mean_difference": -0.26, "mean_absolute_difference_as_percent_of_the_mean_size": 1.4, "mean_absolute_difference_in_changes_between_members_as_percent_of_their_mean_size": 0.5}, "r²SCAN against HSE06": {"on_each_member's_sign": {"agree": 2, "disagree": 0}, "on_each_pair's_order": {"agree": 1, "disagree": 0}, "mean_difference": -2.71, "mean_absolute_difference_as_percent_of_the_mean_size": 14.6, "mean_absolute_difference_in_changes_between_members_as_percent_of_their_mean_size": 8.0}, "PBEsol against HSE06": {"on_each_member's_sign": {"agree": 2, "disagree": 0}, "on_each_pair's_order": {"agree": 1, "disagree": 0}, "mean_difference": 1.62, "mean_absolute_difference_as_percent_of_the_mean_size": 8.7, "mean_absolute_difference_in_changes_between_members_as_percent_of_their_mean_size": 2.6}}}, {"quantity": "the principal hyperfine coupling of ⁸⁹Y, for the shell and along the axis where it's largest in HSE06, in MHz", "methods_and_checks": ["These are calculated by DFT in VASP, in HSE06, a dielectric-dependent PBE0, r²SCAN and PBEsol, all at HSE06's static structure, with no spin–orbit coupling. Even in the hybrids, a small isotropic part can be off by tens of per cent or more for that reason, as each record's tests on radicals show. Each cell has one k-point. For the same spin density a coupling goes as 1/S. Against measured couplings, HSE06's median error in size was 7% for nuclei other than transition-metal guests' own, which passed our check, and 39% for those, which missed it: d³ and d⁵ ions were too small, and the d⁷ and d⁸ ions of Co, Ni and Cu too large."], "members": [{"member": "Al_Y, S = 1/2", "note": "on site 2 of Y's 2 kinds (6 O at a mean 2.28 Å in the crystal)", "HSE06": -96.6, "DD-PBE0": -96.9, "r²SCAN": -102.0, "PBEsol": -96.5}, {"member": "v_O, S = 1/2", "HSE06": -42.3, "DD-PBE0": -42.6, "r²SCAN": -45.4, "PBEsol": -41.3}], "agreement": {"margin": 1.0, "all methods": {"on_each_member's_sign": {"agree": 2, "disagree": 0}, "on_each_pair's_order": {"agree": 1, "disagree": 0}}, "DD-PBE0 against HSE06": {"on_each_member's_sign": {"agree": 2, "disagree": 0}, "on_each_pair's_order": {"agree": 1, "disagree": 0}, "mean_difference": -0.3, "mean_absolute_difference_as_percent_of_the_mean_size": 0.4, "mean_absolute_difference_in_changes_between_members_as_percent_of_their_mean_size": 0.0}, "r²SCAN against HSE06": {"on_each_member's_sign": {"agree": 2, "disagree": 0}, "on_each_pair's_order": {"agree": 1, "disagree": 0}, "mean_difference": -4.25, "mean_absolute_difference_as_percent_of_the_mean_size": 6.1, "mean_absolute_difference_in_changes_between_members_as_percent_of_their_mean_size": 4.2}, "PBEsol against HSE06": {"on_each_member's_sign": {"agree": 2, "disagree": 0}, "on_each_pair's_order": {"agree": 1, "disagree": 0}, "mean_difference": 0.55, "mean_absolute_difference_as_percent_of_the_mean_size": 0.8, "mean_absolute_difference_in_changes_between_members_as_percent_of_their_mean_size": 1.7}}}]}